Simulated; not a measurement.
{"formula": "RaSbO2At", "space_group": "Cmcm", "property": "Bader charges", "method": {"name": "r²SCAN+rVV10, with Bader's analysis of the density", "program": "our DFT code", "known_error": "In our tests on over 100 crystals, our DFT code's and VASP's mean charges of an element differed by 0.01 e in the median, and by about 0.3 e at most, in perchlorates, where our DFT code's match a calculation with all the electrons."}, "notes": ["A Bader charge is not an oxidation state: in a salt it's usually smaller, and in an alloy it also counts how the atoms share the space.", "Our own script averages the atoms' charges, and gives any maximum of the density on a bond between two like atoms of a non-metal or metalloid to those atoms.", "The values leave out spin–orbit coupling.", "The remaining notes are on the crystal's structure and ground state.", "Nearly all the compounds of At and Ra from which the hull is built are copies of like elements' compounds, so a missing competing phase is likelier than usual.", "Spin–orbit coupling, left out unless a result names it, is strong in At. In our r²SCAN tests it raised four astatides' formation energies by 0.2 eV per At atom, lowered KAtF₄'s by as much, and narrowed the astatides' gaps by up to 0.9 eV.", "The gap in r²SCAN+rVV10 is typically 20 to 30% too narrow, by our tests.", "With spin–orbit coupling a gap in r²SCAN+rVV10 is usually too narrow, so it needn't be nearer the real one than the gap without."], "values": {"mean_charges_e": {"Ra": 1.58, "Sb": 1.84, "O": -1.35, "At": -0.72}, "mean_basin_volumes_Å3": {"Ra": 29.8, "Sb": 22.2, "O": 15.5, "At": 50.0}}, "structure": {"cell": {"a": 6.192, "b": 15.174, "c": 5.662}, "sites": [["Ra", "4c", 0, 0.1052, 0.25], ["Sb", "4c", 0, 0.4415, 0.25], ["O", "8e", 0.2928, 0, 0], ["At", "4c", 0, 0.7459, 0.25]], "relaxed_in": "r²SCAN+rVV10", "starting_structure": "a guess, made by putting other elements into another crystal's structure, with its cell estimated from like compounds, by learned potentials and a fit to DFT's volumes"}, "ground_state": {"method": "r²SCAN+rVV10", "program": "our DFT code", "energy_above_hull_meV_per_atom": 0, "magnetic_order": "none"}, "run_times": {"this_property": ["Our DFT code, r²SCAN+rVV10 single point with Bader charges (10 atoms, 160 k-points): 49 s on 4 vCPUs (Intel Xeon)."]}}